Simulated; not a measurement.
{"formula": "Ni3Pt3Sn2", "space_group": "Pmmm", "property": "plasma frequency and Fermi velocity", "method": {"name": "r²SCAN", "program": "The DFT code and BoltzTraP2 26.3.1", "known_error": "In our tests on 28 metals, its plasma frequencies missed the measured ones by 13% in the median and were mostly too high, most of all in the magnets Fe and FeSn, at 1.7 and 2.6 times the measured."}, "notes": ["BoltzTraP2 interpolated the bands from 1814 irreducible k-points. The sums over the Fermi surface are at 300 K, without spin–orbit coupling. The plasma frequency is Drude's, unscreened. All electrons are taken to have one mean free path λ, which isn't calculated. Correlations that make electrons heavier are left out.", "These are the figures of the magnetic order that is given, and can change much with that order."], "caution": "The crystal's structure or ground state is in some doubt; see the notes after the results.", "structure": {"cell": {"a": 3.846, "b": 3.915, "c": 7.74}, "sites": [["Ni", "1a", 0, 0, 0], ["Ni", "2r", 0, 0.5, 0.2449], ["Pt", "1c", 0, 0, 0.5], ["Pt", "1f", 0.5, 0.5, 0], ["Pt", "1h", 0.5, 0.5, 0.5], ["Sn", "2s", 0.5, 0, 0.2423]], "relaxed_in": "r²SCAN", "starting_structure": "a guess, made by putting other elements into another crystal's structure, and relaxing or resizing it with learned potentials"}, "values": {"plasma_frequency_eV": 1.53, "rms_fermi_velocity_1e5_m_per_s": 2.03, "resistivity_times_mean_free_path_1e-16_ohm_m2": 50.1, "lowest_plasma_frequency_eV": 1.45, "highest_plasma_frequency_eV": 1.63, "resistivity_times_mean_free_path_along_best_axis_1e-16_ohm_m2": 43.6, "resistivity_times_mean_free_path_along_worst_axis_1e-16_ohm_m2": 57.6}, "ground_state": {"method": "r²SCAN", "program": "dft", "energy_above_hull_meV_per_atom": 53, "magnetic_order": "antiferromagnetic", "kind_of_order_is_decided_in_this_method": false}, "notes_on_the_results": {"notes": ["The plasma frequency is 1.63 eV along b, 1.50 along c and 1.45 along a, with a root mean square of 1.53. On their own k-mesh, these sums have 0.32 states per eV and atom at the Fermi level.", "The resistivity times λ is 43.6 × 10⁻¹⁶ Ω m² along b, 50.9 along a and 57.6 along c, with a harmonic mean of 50.1.", "The remaining notes are on the crystal's structure and ground state.", "The magnetic order is undecided, since the lowest states are too close to rank with confidence. Only some starts reach its moments, and DFT often gives such a metal moments that the real one lacks, so this one's may not be real."]}, "run_times": {"this_property": ["r²SCAN single point with band energies, 12 runs (16 atoms, 400 k-points, spin-polarised): from 85 s (bands at 89 k-points) to 3.7 min (bands at 320 k-points) on 16 vCPUs (AMD EPYC), summing to 22 min.", "BoltzTraP2, band interpolation and Boltzmann transport, 4 runs (16 atoms, 22 bands): from 4 s (89 irreducible k-points) to 18 s (1,814 irreducible k-points) on 4 vCPUs (AMD EPYC), summing to 34 s.", "Together these used 5.9 vCPU-hours."]}}